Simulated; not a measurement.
{"material": "P6/mmm LaCu₂(10-10) on P6₃mc ZnS(10-10) [4H polytype]", "family": "metals on semiconductors and insulators", "design": {"substrate": "ZnS P6_3mc", "film": "LaCu2", "fit": 1}, "method": "One abrupt interface between two stoichiometric slabs in vacuum, at 0 K, with the film strained to the substrate. Indices are on the axes of each space group's standard setting. Each crystal was relaxed beforehand in r²SCAN+rVV10 in VASP. The learned potential PET-MAD ranked its faces and endings, and with D3 chose the arrangement, and but for magnetic metals and some other magnets set the film's thinning and inner displacements and each slab's far face, which DFT holds as they are. r²SCAN+rVV10 in our DFT code (PAW, 480 eV, dipole correction) relaxed up to 6 Å on each side of the interface, and the same atoms of each slab alone, for up to three pairs of endings. The values are those of the pair with the highest work of separation less the cost of its two cuts, which is the potential's less what the bare slabs gain in DFT. Band edges are those of the unstrained bulk crystals in HSE06, plus any spin–orbit shift from r²SCAN in VASP, lined up by the atoms' potentials in each slab's middle, and followed to the interface along any field there.", "check_against_measurements": {"summary": "The barriers were compared with published measurements on 249 pairs, whatever face was measured and with a pair's two barriers related by its measured gap, and were 0.45 eV off for electrons and 0.53 for holes (root mean square), with the largest misses on wide gaps. Their differences between two substrates under one metal beat predicting none, though for electrons only narrowly without the gaps of over 5 eV, but those between two metals on one substrate didn't: they were 0.44 eV off against 0.38, though 70% of those measured at 0.2 eV or more had the right sign. The works were compared with those of 62 pairs, mostly from liquid drops on ceramics or glass and then raised by 28% (the median by which the solid metals' calculated surface energies exceed their liquids' measured surface tensions), and were 0.76 J/m² too high on average, most of all on nitrides, SiC and diamond, and their differences were worse than predicting none (1.04 against 0.54 J/m²). The dipole is unchecked. Where two metals' barriers were calculated to differ by 0.65 eV or more, the measured difference was typically a third of that, so a ranking of metals is the calculation's, and may not hold in real contacts. The 25 electron barriers that were calculated at 0.6 eV or less, with 1.5 eV or more for holes, were 0.5 eV too low on average. About a fifth of the library was added after this comparison: most of its magnets, ordered alloys and semimetals, every crystal of over 24 atoms, and those with Pr, Nd or a noble gas. Eleven electron barriers with those metals, seven of them Cr's, were then 0.77 eV off, or 0.43 without Cr on BN, which was 2.2 eV too low. Three more were stopped unfinished.", "properties": {"electron barrier": {"bar": "missed, with an error in a change of substrate of 0.63 eV, against a bar of 0.40 and 1.31 for predicting no change", "least_change_taken_as_resolved": "0.65 eV"}, "hole barrier": {"bar": "missed, with an error in a change of substrate of 0.80 eV, against a bar of 0.40 and 1.71 for predicting no change", "least_change_taken_as_resolved": "0.8 eV"}}, "failed": {"a barrier's change between two metals on one substrate": "an error of 0.44 eV, against a bar of 0.40 and 0.38 for predicting no change", "work of separation": "an error in a change of 1.04 J/m², against a bar of 0.45 and 0.54 for predicting no change"}}, "known_limit": "Against measurements of liquid metals on crystals with a gap, this method's works of separation did worse than predicting no change. They are those of ideal, clean faces, and can be many times the measured ones, above all on diamond, SiC and nitrides.", "warnings": ["Nothing tests how far the two crystals would react in time, or whether this interface could be grown. Other faces, endings or oxygen contents can give very different values."], "caution": "Some of these results are doubtful; see the notes after them.", "substrate": {"formula": "ZnS", "space_group": "P6_3mc", "lattice_lengths_A": [3.796, 3.796, 12.425], "face": "(10-10)", "cells_in_the_ending": 1, "outer_planes_before_relaxing": "ZnS, Zn₂S₂ at 1.1 Å, ZnS at 2.2 Å", "on_the_relaxed_bare_face": "each element's outermost atom lies at a depth of 0.0 Å for S and 0.7 Å for Zn", "hse06_gap_eV": 3.44, "r2scan_rvv10_gap_without_spin_orbit_coupling_eV": 2.73, "spin_orbit_coupling_included": true, "bare_ionisation_energy_eV": 6.83, "bare_electron_affinity_eV": 3.39}, "film": {"formula": "LaCu2", "space_group": "P6/mmm", "lattice_lengths_A": [4.283, 4.283, 3.848], "face": "(10-10)", "cells_in_the_ending": 1, "outer_planes_before_relaxing": "La, Cu at 1.2 Å, Cu at 2.5 Å", "on_the_relaxed_bare_face": "each element's outermost atom lies at a depth of 0.0 Å for La and 1.0 Å for Cu", "note": "The lattice lengths are the unstrained crystal's, and the bare levels the strained film's.", "bare_work_function_eV": 2.79}, "fit": "3 cells of LaCu₂(10-10) on 1 of ZnS(10-10), with [0001] along [1-210], in 47.2 Å² and 84 atoms; the film is strained by −1.4% and −3.3% in the plane and +3.1% along its normal", "values": {"electron_barrier_eV": 1.14, "hole_barrier_eV": 2.3, "work_of_separation_J_per_m2": 1.7, "shortest_distance_across_A": 2.58, "interface_dipole_eV": -1.74}, "standard_errors": {"work_of_separation_J_per_m2": 0.04, "electron_barrier_eV": 0.04, "hole_barrier_eV": 0.04, "interface_dipole_eV": 0.66, "shortest_distance_across_A": 0.11}, "definitions": {"electron_barrier_eV": "The substrate's conduction edge less the Fermi level.", "hole_barrier_eV": "The Fermi level less the substrate's valence edge.", "work_of_separation_J_per_m2": "The energy to part the interface into two relaxed slabs, with the film still strained.", "shortest_distance_across_A": "The shortest distance between an atom of the substrate and one of the film.", "interface_dipole_eV": "How far joining raises the film's levels against the substrate's, from where a common vacuum level puts them.", "standard_errors": "Rough allowances for tied endings, a field in a slab, charge in r²SCAN's bands or a semimetal's gap on the k-mesh. They aren't statistical, and leave out the method's own error."}, "search": ["the learned potential PET-MAD, with D3's dispersion, relaxed 30 placings of 3 pairs of endings, and has a work of separation of 1.81 J/m² for this one", "ZnS ends, before relaxing and in one cell of its face, in ZnS, Zn₂S₂ at 1.1 Å, ZnS at 2.2 Å", "LaCu₂ ends, before relaxing and in one cell of its face, in La, Cu at 1.2 Å, Cu at 2.5 Å", "this ZnS is the 4H polytype, with four planes of anions to a repeat"], "other_endings": ["in the same DFT with LaCu₂ ending in Cu, La at 1.2 Å, Cu at 2.5 Å, which ranks 0.00 J/m² behind: electron barrier 1.23 eV, hole barrier 2.21 eV, dipole −0.43 eV and work of separation 1.62 J/m², with a bare work function of 4.19 eV for LaCu₂ and Cu–S nearest across (its joined cell's furthest atom, of Zn, moved 0.50 Å)", "in the same DFT with LaCu₂ ending in Cu, Cu at 1.2 Å, La at 2.5 Å, which ranks 0.21 J/m² behind: electron barrier 1.41 eV, hole barrier 2.03 eV, dipole −0.79 eV and work of separation 1.49 J/m², with a bare work function of 4.01 eV for LaCu₂ and Cu–S nearest across (its joined cell's furthest atom, of Zn, moved 0.99 Å)", "another pair of endings ties with the first, in this ranking or in the potential's alone, so its values could have come first"], "bonding": "shortest distance across 2.58 Å (Cu–Zn, the film's atom first); contacts within 1.17 times their covalent radii and 0.7 Å of both atoms' shortest: Cu–Zn 2.1 per nm² at 2.58 Å, Cu–S 2.1 per nm² at 2.61 Å, La–S 10.6 per nm² at 2.89–3.22 Å, La–Zn 12.7 per nm² at 3.09–3.59 Å", "structure": {"cell_A": [[3.796, 0.0, 0.0], [0.0, 12.425, 0.0], [0.0, 0.0, 48.0]], "symbols": "Zn S Zn Zn S S Zn S Zn S Zn Zn S S Zn S Zn S Zn Zn S S Zn S Zn S Zn Zn S S Zn S Zn S Zn Zn S S Zn S Zn S Zn Zn S S Zn S Cu Cu La Cu Cu La Cu Cu La Cu Cu La Cu Cu La Cu Cu La Cu Cu La Cu Cu La Cu Cu La Cu Cu La Cu Cu La Cu Cu La", "substrate_atoms": 48, "positions_from_the_learned_potential_A": [[3.8, 2.66, 7.62], [3.79, 0.62, 6.94], [1.89, 12.23, 8.0], [1.89, 6.01, 8.74], [1.9, 9.95, 8.07], [1.9, 3.84, 8.16], [3.79, 9.54, 9.21], [3.79, 7.03, 9.32], [1.9, 2.98, 10.45], [1.9, 0.69, 10.31], [3.79, 12.41, 11.46], [0.0, 6.2, 11.53], [3.8, 10.08, 11.49], [3.8, 3.87, 11.46], [1.9, 9.32, 12.57], [1.9, 6.99, 12.57], [0.0, 3.11, 13.67], [0.0, 0.78, 13.67], [1.9, 12.42, 14.76], [1.9, 6.21, 14.76], [1.9, 10.1, 14.76], [1.9, 3.89, 14.76], [3.8, 9.32, 15.86], [3.8, 6.99, 15.86], [1.9, 3.11, 16.95], [1.9, 0.78, 16.95], [0.0, 12.42, 18.05], [0.0, 6.21, 18.05], [0.0, 10.1, 18.05], [0.0, 3.89, 18.05], [1.9, 9.32, 19.14], [1.9, 6.99, 19.14], [0.0, 3.11, 20.24], [0.0, 0.78, 20.24], [1.9, 12.39, 21.31], [1.84, 6.24, 21.33], [1.73, 10.07, 21.39], [1.89, 3.92, 21.3], [3.61, 9.35, 22.54], [3.73, 6.99, 22.49], [2.0, 3.08, 23.43], [2.53, 0.83, 23.39], [0.77, 0.42, 24.78], [3.63, 6.06, 24.55], [3.2, 9.76, 24.8], [0.07, 3.75, 24.62], [1.25, 10.68, 25.91], [1.62, 6.43, 26.1], [1.38, 10.53, 41.06], [1.38, 8.45, 39.93], [3.28, 10.53, 38.71], [1.38, 0.18, 37.46], [1.38, 10.53, 36.17], [3.28, 0.18, 34.91], [1.38, 10.53, 33.66], [1.38, 8.46, 32.34], [3.24, 10.52, 31.11], [1.28, 0.13, 29.87], [1.31, 10.52, 28.46], [3.06, 0.17, 27.46], [1.38, 6.38, 41.06], [1.38, 4.31, 39.93], [3.28, 6.39, 38.71], [1.38, 8.46, 37.46], [1.38, 6.39, 36.17], [3.28, 8.46, 34.91], [1.38, 6.39, 33.66], [1.38, 4.32, 32.35], [3.3, 6.39, 31.09], [1.4, 8.48, 29.84], [1.41, 6.38, 28.61], [3.31, 8.46, 27.36], [1.38, 2.24, 41.06], [1.38, 0.17, 39.93], [3.28, 2.25, 38.71], [1.38, 4.32, 37.46], [1.38, 2.25, 36.17], [3.28, 4.32, 34.91], [1.38, 2.25, 33.66], [1.36, 0.17, 32.36], [3.25, 2.24, 31.13], [1.4, 4.31, 29.85], [1.32, 2.23, 28.61], [3.34, 4.27, 27.4]], "relaxed_positions_A": [[3.8, 2.66, 7.62], [3.79, 0.62, 6.94], [1.89, 12.23, 8.0], [1.89, 6.01, 8.74], [1.9, 9.95, 8.07], [1.9, 3.84, 8.16], [3.79, 9.54, 9.21], [3.79, 7.03, 9.32], [1.9, 2.98, 10.45], [1.9, 0.69, 10.31], [3.79, 12.41, 11.46], [0.0, 6.2, 11.53], [3.8, 10.08, 11.49], [3.8, 3.87, 11.46], [1.9, 9.32, 12.57], [1.9, 6.99, 12.57], [0.0, 3.11, 13.67], [0.0, 0.78, 13.67], [1.9, 12.42, 14.76], [1.9, 6.21, 14.76], [1.9, 10.1, 14.76], [1.9, 3.89, 14.76], [3.8, 9.32, 15.86], [3.8, 6.99, 15.86], [1.9, 3.11, 16.95], [1.9, 0.78, 16.95], [0.0, 12.42, 18.05], [0.0, 6.21, 18.05], [0.0, 10.1, 18.05], [0.0, 3.89, 18.05], [1.9, 9.32, 19.14], [1.9, 6.99, 19.14], [0.0, 3.11, 20.24], [0.0, 0.78, 20.24], [1.9, 12.39, 21.31], [1.84, 6.23, 21.34], [1.73, 10.08, 21.38], [1.89, 3.91, 21.3], [3.61, 9.34, 22.54], [3.73, 6.99, 22.47], [1.97, 3.09, 23.45], [2.52, 0.84, 23.38], [0.74, 0.35, 24.71], [3.63, 6.08, 24.56], [3.2, 9.74, 24.8], [0.05, 3.76, 24.62], [1.26, 10.68, 25.91], [1.66, 6.45, 26.07], [1.38, 10.52, 41.16], [1.38, 8.45, 40.03], [3.28, 10.52, 38.81], [1.38, 0.17, 37.56], [1.38, 10.53, 36.27], [3.28, 0.17, 35.01], [1.38, 10.53, 33.76], [1.38, 8.45, 32.42], [3.24, 10.51, 31.16], [1.28, 0.12, 29.93], [1.3, 10.55, 28.48], [3.07, 0.23, 27.44], [1.38, 6.38, 41.16], [1.38, 4.31, 40.03], [3.28, 6.38, 38.81], [1.38, 8.45, 37.56], [1.38, 6.38, 36.27], [3.28, 8.46, 35.01], [1.38, 6.38, 33.76], [1.39, 4.32, 32.43], [3.31, 6.41, 31.14], [1.39, 8.49, 29.89], [1.41, 6.36, 28.66], [3.31, 8.46, 27.38], [1.38, 2.24, 41.16], [1.38, 0.16, 40.03], [3.28, 2.24, 38.81], [1.38, 4.31, 37.56], [1.38, 2.24, 36.27], [3.28, 4.31, 35.01], [1.38, 2.24, 33.76], [1.35, 0.16, 32.45], [3.25, 2.22, 31.23], [1.41, 4.31, 29.93], [1.31, 2.23, 28.7], [3.34, 4.24, 27.45]], "largest_force_eV_per_A": 0.019}, "notes_on_the_results": {"warnings": ["The joined cell has rearranged, moving an atom of Zn in ZnS by 1.5 Å, and another search could end elsewhere."]}, "run_times": ["structure search with the learned potential PET-MAD and D3 (84 atoms): 126 s on 16 vCPUs (AMD EPYC).", "r²SCAN+rVV10 potentials and edges of a bulk crystal in our DFT code (8 atoms): 7 s on 16 vCPUs (AMD EPYC).", "HSE06 band edges of a bulk crystal in our DFT code (8 atoms): 20 s on 16 vCPUs (Intel Xeon).", "r²SCAN+rVV10 relaxation of a slab in our DFT code, 5 runs (36 to 84 atoms): 33 to 404 s each on 16 vCPUs (AMD EPYC, Intel Xeon).", "r²SCAN+rVV10 single point of a slab in our DFT code, 5 runs (36 to 84 atoms): 110 to 302 s each on 16 vCPUs (Intel Xeon).", "r²SCAN+rVV10 relaxation of a slab in our DFT code, 2 runs (36 atoms): 128 to 453 s each on 16 vCPUs (AMD EPYC, Intel Xeon).", "r²SCAN+rVV10 single point of a slab in our DFT code, 2 runs (36 atoms): 489 to 500 s each on 16 vCPUs (Intel Xeon)."]}